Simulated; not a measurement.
{"material": "P6₃mc GaN(10-10) on P-3m1 MgO₂H₂(0001)", "family": "junctions of semiconductors and insulators", "design": {"substrate": "MgO2H2", "film": "GaN", "fit": 1}, "method": "One abrupt interface between two stoichiometric slabs in vacuum, at 0 K, with the film strained to the substrate. Indices are on the axes of each space group's standard setting. Each crystal was relaxed beforehand in r²SCAN+rVV10 in VASP. The learned potential PET-MAD ranked its faces and endings, and with D3 chose the arrangement, and but for magnetic metals and some other magnets set the film's thinning and inner displacements and each slab's far face, which DFT holds as they are. r²SCAN+rVV10 in our DFT code (PAW, 480 eV, dipole correction) relaxed up to 6 Å on each side of the interface, and the same atoms of each slab alone, for up to three pairs of endings. The values are those of the pair with the highest work of separation less the cost of its two cuts, which is the potential's less what the bare slabs gain in DFT. Band edges are those of the unstrained bulk crystals in HSE06, plus any spin–orbit shift from r²SCAN in VASP, lined up by the atoms' potentials in each slab's middle, and followed to the interface along any field there.", "check_against_measurements": {"summary": "The valence offsets were compared with published measurements on 103 pairs, whatever face was measured, and the conduction offsets on 40, many of them derived from measured gaps. They were 0.91 and 0.93 eV off (root mean square). Half of the valence offsets were within 0.38 eV, but 19 missed by over 1 eV, and the worst by 3.9 eV. Sorted afterwards, those with a face that is said to be made neutral by a partly filled plane, or with a warning of a field, did no better than predicting no change, and those with a gap of over 6 eV were about 1.2 eV off. The work and the dipole are unchecked. About a fifth of the library was added after this comparison: most of its magnets, ordered alloys and semimetals, every crystal of over 24 atoms, and those with Pr, Nd or a noble gas.", "properties": {"valence offset": {"bar": "missed, with a mean error in a change of 0.92 eV, against a bar of 0.35 and 1.76 for predicting no change", "least_change_taken_as_resolved": "0.95 eV"}, "conduction offset": {"bar": "missed, with a mean error in a change of 0.70 eV, against a bar of 0.35 and 1.42 for predicting no change", "least_change_taken_as_resolved": "0.95 eV"}}}, "warnings": ["Nothing tests how far the two crystals would react in time, or whether this interface could be grown. Other faces, endings or oxygen contents can give very different values."], "substrate": {"formula": "MgO2H2", "space_group": "P-3m1", "lattice_lengths_A": [3.12, 3.12, 4.574], "face": "(0001)", "cells_in_the_ending": 1, "outer_planes_before_relaxing": "H, O at 1.0 Å, Mg at 2.0 Å", "on_the_relaxed_bare_face": "each element's outermost atom lies at a depth of 0.0 Å for H, 1.0 Å for O and 2.0 Å for Mg", "hse06_gap_eV": 6.54, "r2scan_rvv10_gap_without_spin_orbit_coupling_eV": 5.34, "spin_orbit_coupling_included": false, "bare_ionisation_energy_eV": 5.52, "bare_electron_affinity_eV": -1.03}, "film": {"formula": "GaN", "space_group": "P6_3mc", "lattice_lengths_A": [3.182, 3.182, 5.183], "face": "(10-10)", "cells_in_the_ending": 1, "outer_planes_before_relaxing": "GaN, GaN at 0.9 Å, GaN at 2.8 Å", "on_the_relaxed_bare_face": "each element's outermost atom lies at a depth of 0.0 Å for N and 0.2 Å for Ga", "note": "The lattice lengths are the unstrained crystal's, and the bare levels the strained film's.", "hse06_gap_eV": 3.2, "r2scan_rvv10_gap_without_spin_orbit_coupling_eV": 2.32, "spin_orbit_coupling_included": true, "bare_ionisation_energy_eV": 6.6, "bare_electron_affinity_eV": 3.4}, "fit": "1 cell of GaN(10-10) on 2 of MgO₂H₂(0001), with [1-210] along [11-20], in 16.9 Å² and 68 atoms; the film is strained by +4.3% and −2.0% in the plane and −0.2% along its normal", "values": {"valence_offset_eV": 2.89, "conduction_offset_eV": -0.46, "work_of_separation_J_per_m2": 0.94, "shortest_distance_across_A": 1.75, "interface_dipole_eV": 3.97, "alignment": "straddling (type I), with the lower conduction edge in GaN and the higher valence edge in GaN"}, "standard_errors": {}, "definitions": {"valence_offset_eV": "The film's valence edge less the substrate's.", "conduction_offset_eV": "The film's conduction edge less the substrate's.", "work_of_separation_J_per_m2": "The energy to part the interface into two relaxed slabs, with the film still strained.", "shortest_distance_across_A": "The shortest distance between an atom of the substrate and one of the film.", "interface_dipole_eV": "How far joining raises the film's levels against the substrate's, from where a common vacuum level puts them."}, "search": ["the learned potential PET-MAD, with D3's dispersion, relaxed 32 placings, and has a work of separation of 0.90 J/m² for this one", "MgO₂H₂ ends, before relaxing and in one cell of its face, in H, O at 1.0 Å, Mg at 2.0 Å", "GaN ends, before relaxing and in one cell of its face, in GaN, GaN at 0.9 Å, GaN at 2.8 Å"], "other_endings": [], "bonding": "shortest distance across 1.75 Å (N–H, the film's atom first); contacts within 1.17 times their covalent radii and 0.7 Å of both atoms' shortest: Ga–O 5.9 per nm² at 2.15 Å", "structure": {"cell_A": [[3.12, 0.0, 0.0], [0.0, 5.404, 0.0], [0.0, 0.0, 50.4]], "symbols": "H O Mg O H H O Mg O H H O Mg O H H O Mg O H H O Mg O H H O Mg O H H O Mg O H H O Mg O H Ga N Ga N Ga N Ga N Ga N Ga N Ga N Ga N Ga N Ga N Ga N Ga N Ga N Ga N", "substrate_atoms": 40, "positions_from_the_learned_potential_A": [[1.57, 0.89, 7.02], [1.56, 0.9, 7.97], [0.0, 5.4, 8.99], [0.01, 1.8, 10.04], [0.0, 1.8, 11.0], [1.56, 0.9, 11.62], [1.56, 0.9, 12.58], [0.0, 0.0, 13.62], [0.0, 1.8, 14.66], [0.0, 1.8, 15.63], [1.56, 0.9, 16.19], [1.56, 0.9, 17.16], [0.0, 0.0, 18.2], [0.0, 1.8, 19.23], [0.03, 1.76, 20.19], [1.58, 1.17, 20.91], [1.54, 0.98, 21.85], [3.09, 5.33, 22.7], [0.05, 2.06, 24.26], [0.06, 1.2, 24.77], [0.01, 3.59, 7.02], [0.0, 3.6, 7.97], [1.56, 2.7, 8.99], [1.57, 4.5, 10.04], [1.56, 4.5, 11.0], [3.12, 3.6, 11.62], [3.12, 3.6, 12.58], [1.56, 2.7, 13.62], [1.56, 4.5, 14.66], [1.56, 4.5, 15.63], [3.12, 3.6, 16.19], [3.12, 3.6, 17.16], [1.56, 2.7, 18.2], [1.56, 4.5, 19.23], [1.51, 4.53, 20.19], [3.05, 3.44, 20.85], [3.1, 3.52, 21.8], [1.56, 2.74, 22.99], [1.53, 4.6, 23.72], [1.23, 4.79, 24.64], [1.75, 0.48, 43.13], [1.75, 2.28, 43.38], [0.19, 2.98, 42.6], [0.19, 4.97, 42.53], [0.19, 0.33, 40.63], [0.19, 2.3, 40.68], [1.75, 2.99, 39.77], [1.75, 4.99, 39.76], [1.75, 0.3, 37.93], [1.75, 2.3, 37.94], [0.19, 3.01, 37.01], [0.19, 5.0, 37.01], [0.19, 0.3, 35.19], [0.19, 2.3, 35.19], [1.75, 3.01, 34.26], [1.74, 5.0, 34.26], [1.75, 0.3, 32.44], [1.75, 2.3, 32.44], [0.19, 3.01, 31.51], [0.19, 5.0, 31.51], [0.19, 0.3, 29.69], [0.18, 2.3, 29.69], [1.74, 3.02, 28.78], [1.76, 5.0, 28.79], [1.77, 0.29, 26.94], [1.72, 2.3, 26.93], [0.15, 3.1, 26.13], [0.22, 5.01, 26.06]], "relaxed_positions_A": [[1.57, 0.89, 7.02], [1.56, 0.9, 7.97], [0.0, 5.4, 8.99], [0.01, 1.8, 10.04], [0.0, 1.8, 11.0], [1.56, 0.9, 11.62], [1.56, 0.9, 12.58], [0.0, 0.0, 13.62], [0.0, 1.8, 14.66], [0.0, 1.8, 15.63], [1.56, 0.9, 16.19], [1.56, 0.9, 17.16], [0.0, 0.0, 18.2], [0.0, 1.8, 19.23], [0.03, 1.75, 20.19], [1.58, 1.18, 20.9], [1.54, 0.97, 21.84], [3.09, 5.32, 22.7], [0.05, 2.06, 24.26], [0.06, 1.2, 24.76], [0.01, 3.59, 7.02], [0.0, 3.6, 7.97], [1.56, 2.7, 8.99], [1.57, 4.5, 10.04], [1.56, 4.5, 11.0], [3.12, 3.6, 11.62], [3.12, 3.6, 12.58], [1.56, 2.7, 13.62], [1.56, 4.5, 14.66], [1.56, 4.5, 15.63], [3.12, 3.6, 16.19], [3.12, 3.6, 17.16], [1.56, 2.7, 18.2], [1.56, 4.5, 19.23], [1.53, 4.53, 20.19], [3.06, 3.43, 20.84], [3.1, 3.51, 21.79], [1.57, 2.73, 22.99], [1.53, 4.6, 23.72], [1.23, 4.79, 24.64], [1.76, 0.49, 43.14], [1.76, 2.28, 43.39], [0.2, 2.98, 42.61], [0.2, 4.98, 42.54], [0.19, 0.33, 40.64], [0.2, 2.31, 40.69], [1.76, 3.0, 39.78], [1.75, 5.0, 39.77], [1.75, 0.31, 37.94], [1.76, 2.31, 37.95], [0.2, 3.01, 37.02], [0.19, 5.01, 37.02], [0.19, 0.31, 35.2], [0.2, 2.31, 35.2], [1.76, 3.01, 34.27], [1.75, 5.01, 34.27], [1.75, 0.31, 32.45], [1.76, 2.31, 32.45], [0.2, 3.01, 31.52], [0.19, 5.01, 31.52], [0.2, 0.31, 29.7], [0.19, 2.31, 29.7], [1.75, 3.02, 28.79], [1.76, 5.01, 28.79], [1.78, 0.29, 26.94], [1.73, 2.31, 26.93], [0.16, 3.11, 26.13], [0.22, 5.01, 26.06]], "largest_force_eV_per_A": 0.045}, "run_times": ["structure search with the learned potential PET-MAD and D3 (68 atoms): 112 s on 16 vCPUs (Intel Xeon).", "r²SCAN+rVV10 potentials and edges of a bulk crystal in our DFT code, 2 runs (4 to 5 atoms): 3 to 6 s each on 16 vCPUs (AMD EPYC, Intel Xeon).", "HSE06 band edges of a bulk crystal in our DFT code, 2 runs (4 to 5 atoms): 7 to 9 s each on 16 vCPUs (AMD EPYC, Intel Xeon).", "r²SCAN+rVV10 relaxation of a slab in our DFT code, 3 runs (28 to 68 atoms): 22 to 68 s each on 16 vCPUs (AMD EPYC).", "r²SCAN+rVV10 single point of a slab in our DFT code, 3 runs (28 to 68 atoms): 10 to 26 s each on 16 vCPUs (AMD EPYC)."]}